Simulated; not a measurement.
{"property": "nucleation of a metal on a surface: a small cluster, flat against heaped", "metal": "Sn", "atoms": 2, "substrate": "monolayer 1T-PtSe₂", "series": ["Sn clusters on monolayer 1T-PtSe₂, by the number of atoms", "Clusters of 2 atoms on monolayer 1T-PtSe₂, by the metal", "Clusters of 2 Sn atoms, by the substrate"], "slab": "It's one free-standing layer. Its cell has 48 atoms.", "method": "Plane-wave PAW DFT, with a dipole correction, a 2×2 k-mesh and 0.03 eV of Gaussian smearing, from which the energies are extrapolated to none. r²SCAN+rVV10 (cutoff 570 eV) chose the structures. PBEsol (420 eV) and rev-vdW-DF2 (420 eV) relaxed those again wherever they give a value, with no wider search. Each of these has its own lattice constant. HSE06+D3(BJ) (420 eV) gives single points on r²SCAN+rVV10's structures. In the DFT code each final energy had a search for lower electronic states with collinear spins, which doesn't try every magnetic order. There is no spin–orbit, zero-point or thermal term, and no vibrations were calculated. The free atom is in each method's lowest state, which needn't be the real atom's.", "search": "The learned potentials PET-MAD-S v1.6.0 and PET-OMat-S v1.0.0 (with D3) and a third one relaxed 350 random, grown and altered starts, and any that split or came within 4.3 Å of its periodic image was dropped. r²SCAN+rVV10 at 450 eV on a 1×1 k-mesh shifted off Γ began to relax 15 of their low structures, and went on with 8, of which 3 had the full settings. A potential also chose some of the relaxations' steps, but every structure here ends on DFT's own forces (at most 0.06 eV/Å, or 0.08 in the other relaxed methods).", "definitions": "A cluster is heaped if an atom sits on top of others, or stands over 1.2 Å above one and clearly further from the slab, so an upright one counts. Any other is called flat, and can be tilted, puckered or even three-dimensional. Either may be a saddle. One under which a bond of the slab has parted counts apart, as reacted. Reactions, alloying and defects weren't searched for. But for their difference, the energies are of the lower of flat and heaped, and a positive binding is a gain.", "known_errors": "This method missed our own marks against measurements. In r²SCAN+rVV10, dimers' binding on metals had a median error of 47% (0.09 eV; always guessing the measured median gives 34%), too strong in 6 of 14, with the right sign in 10 of 11 changes over 0.1 eV. Lone atoms' binding, nearly all on metals, had a median error of 26% (0.53 eV; always guessing the measured median gives 15%), too strong in 21 of 26, with the right sign in 48 of 62 changes over 0.1 eV. Whether the flat cluster of six is the lower gave the observed wetting in 50 of 59 pairs, and wrongly said 'wets' in 9 and 'does not wet' in 0, while guessing that metals alone are wetted gets 50. No nitride, silica or passivated face was among these. A search of twice the effort from another seed, on 25 random pairs of this sort, ended over 0.1 eV lower for 8 of 129 structures and as much higher for 1 (by at most 1.2 eV, or 11% of that one's binding against free atoms). It found 6 forms that the first hadn't, and missed 3. With a denser mesh (and a metal one layer thicker) or a wider sheet, the binding per atom of 12 clusters of four against free atoms moved by at most 0.09 eV (2%). Heaped less flat moved by at most 0.11 eV (10% of its mean size), but for one case whose new search missed the lowest heap, by 2.0 eV.", "doubts": ["Some of these results are doubtful; see the notes after them."], "energies_eV": {"heaped less flat, for the whole cluster (positive if flat is lower)": {"r²SCAN+rVV10": 0.86, "PBEsol": 0.92, "rev-vdW-DF2": 0.94, "HSE06+D3(BJ)": 1.04}, "binding per atom, against lone adatoms": {"r²SCAN+rVV10": 0.53, "PBEsol": 0.39, "rev-vdW-DF2": 0.41, "HSE06+D3(BJ)": 0.62}, "binding of the last atom, against a lone adatom": {"r²SCAN+rVV10": 1.06, "PBEsol": 0.78, "rev-vdW-DF2": 0.81, "HSE06+D3(BJ)": 1.24}, "binding per atom, against free atoms": {"r²SCAN+rVV10": 2.16, "PBEsol": 2.37, "rev-vdW-DF2": 2.24, "HSE06+D3(BJ)": 2.29}}, "agreement_on_the_sign": {"heaped less flat, for the whole cluster (positive if flat is lower)": "all 4 methods agree", "binding per atom, against lone adatoms": "all 4 methods agree"}, "structures_in_r²SCAN+rVV10": {"surface_cell_ang": [[14.74, 0.0], [7.37, 12.76]], "flat": {"shape": "a line", "raised_atoms": 0, "distances_between_neighbours_ang": [2.88], "each_atom's_nearest_in_the_slab_ang": ["Se 2.65", "Se 2.85, Se 2.85"], "heights_over_the_clean_slab's_highest_atom_but_H_ang": [2.59, 2.23], "largest_move_of_a_slab_atom_but_H_ang": 0.07, "bader_charge_e": 0.6, "atoms'_Hirshfeld_moments_muB": [0.4, 0.1], "moment_of_the_cell_muB": 0.5, "work_function_eV": 4.47, "binding_within_the_cluster_lifted_off_and_frozen_eV": 2.5, "binding_of_that_frozen_cluster_to_the_slab_eV": 1.83, "distance_to_its_periodic_image_ang": 12.3, "atoms_from_its_middle_ang": ["Sn -1.23 -0.73 0.18", "Sn 1.23 0.73 -0.18"], "nearest_slab_atoms_ang": ["Se -1.47 -0.83 -2.46", "Se 2.17 -0.80 -2.39", "Se 0.37 2.31 -2.39"]}, "heaped": {"shape": "a line", "raised_atoms": 1, "distances_between_neighbours_ang": [2.77], "each_atom's_nearest_in_the_slab_ang": ["Se 5.06", "Se 2.85, Se 2.88, Se 2.91"], "heights_over_the_clean_slab's_highest_atom_but_H_ang": [4.76, 2.0], "largest_move_of_a_slab_atom_but_H_ang": 0.09, "bader_charge_e": 0.53, "atoms'_Hirshfeld_moments_muB": [1.2, 0.5], "moment_of_the_cell_muB": 2.0, "highest_filled_and_lowest_empty_level_on_the_mesh_from_the_vacuum_eV": [-4.58, -4.32], "binding_within_the_cluster_lifted_off_and_frozen_eV": 2.56, "binding_of_that_frozen_cluster_to_the_slab_eV": 0.91, "distance_to_its_periodic_image_ang": 14.7, "atoms_from_its_middle_ang": ["Sn 0.03 -0.14 1.38", "Sn -0.03 0.14 -1.38"], "nearest_slab_atoms_ang": ["Se 1.80 -0.89 -3.31", "Se -1.90 -0.89 -3.31", "Se -0.05 2.32 -3.31"]}}, "states_in_HSE06+D3(BJ)": {"flat": {"moment_of_the_cell_muB": 0.5, "work_function_eV": 4.34}, "heaped": {"moment_of_the_cell_muB": 2.0, "highest_filled_and_lowest_empty_level_on_the_mesh_from_the_vacuum_eV": [-4.6, -4.18]}, "clean slab": {"band_edges_from_the_vacuum_on_a_3x3_mesh_through_Gamma_eV": [-6.08, -4.12]}, "D3's_part_of_heaped_less_flat_which_can_jump_with_coordination_eV": 0.36}, "lone_adatom": {"binding_against_the_free_atom_eV": {"r²SCAN+rVV10": 1.63, "PBEsol": 1.98, "rev-vdW-DF2": 1.84, "HSE06+D3(BJ)": 1.67}, "in_r²SCAN+rVV10": {"each_atom's_nearest_in_the_slab_ang": ["Se 2.68, Se 2.69, Pt 3.07, Se 3.07"], "heights_over_the_clean_slab's_highest_atom_but_H_ang": [1.83], "largest_move_of_a_slab_atom_but_H_ang": 0.14, "bader_charge_e": 0.72, "atoms'_Hirshfeld_moments_muB": [0.0], "moment_of_the_cell_muB": 0.0, "highest_filled_and_lowest_empty_level_on_the_mesh_from_the_vacuum_eV": [-4.39, -4.31]}}, "free_atom's_unpaired_electrons": {"r²SCAN+rVV10": 2.0, "PBEsol": 2.0, "rev-vdW-DF2": 2.0, "HSE06+D3(BJ)": 2.0}, "clean_slab_in_r²SCAN+rVV10": {"band_edges_from_the_vacuum_on_a_3x3_mesh_through_Gamma_eV": [-5.95, -4.36]}, "notes_on_the_results": {"doubts": ["The program questioned the state or energy of the flat cluster in HSE06+D3(BJ) (excitonic_instability), the free atom in PBEsol (fractionally_occupied_shell) and the free atom in rev-vdW-DF2 (fractionally_occupied_shell)."]}, "run_times": ["relaxations with a learned potential, and not DFT, 5 runs (49 to 50 atoms): 2 to 13 s each on one shared H100.", "search for a cluster's structures on the learned potential PET-MAD-S v1.6.0, 2 runs (49 to 50 atoms): 66 to 100 s each on 8 vCPUs (AMD EPYC, Intel Xeon).", "search for a cluster's structures on the learned potential PET-OMat-S v1.0.0, 2 runs (49 to 50 atoms): 43 to 120 s each on 8 vCPUs (Intel Xeon).", "r²SCAN+rVV10 points of a first look at a cluster, in the DFT code, 7 runs (49 to 50 atoms): 11 to 15 s each on one H100.", "r²SCAN+rVV10 points of a first look at a cluster (first steps chosen on PET-MAD-S v1.6.0, corrected to them), in the DFT code, 5 runs (49 to 50 atoms): 18 to 30 s each on one H100.", "r²SCAN+rVV10 points of a first look at a cluster (first steps chosen on PET-OMat-S v1.0.0, corrected to them), in the DFT code, 10 runs (49 to 50 atoms): 17 to 23 s each on one H100.", "r²SCAN+rVV10 points that relax a cluster (first steps chosen on PET-OMat-S v1.0.0, corrected to them), in the DFT code, 5 runs (49 to 50 atoms): 14 to 54 s each on one H100.", "r²SCAN+rVV10 points that relax a cluster (first steps chosen on PET-MAD-S v1.6.0, corrected to them), in the DFT code, 2 runs (50 atoms): 14 to 22 s each on one H100.", "r²SCAN+rVV10 points that relax a cluster, in the DFT code, 4 runs (49 to 50 atoms): 9 to 34 s each on one H100.", "r²SCAN+rVV10 points that relax a cluster, with the search for lower states (first steps chosen on PET-OMat-S v1.0.0, corrected to them), in the DFT code, 2 runs (50 atoms): 44 s each on one H100.", "r²SCAN+rVV10 points that relax a cluster, with the search for lower states (first steps chosen on PET-MAD-S v1.6.0, corrected to them), in the DFT code (50 atoms): 65 s on one H100.", "PBEsol points that relax a cluster, with the search for lower states (first steps chosen on PET-OMat-S v1.0.0, corrected to them), in the DFT code (50 atoms): 22 s on one H100.", "rev-vdW-DF2 points that relax a cluster, with the search for lower states (first steps chosen on PET-OMat-S v1.0.0, corrected to them), in the DFT code (50 atoms): 42 s on one H100.", "HSE06+D3(BJ) single point of a cluster on its slab, with the search for lower states, in the DFT code, 3 runs (49 to 50 atoms): 52 to 170 s each on one H100.", "r²SCAN+rVV10 single points of a cluster lifted off its slab, with the search for lower states, in the DFT code, 2 runs (2 atoms): 10 to 14 s each on one H100.", "PBEsol points that relax a cluster, with the search for lower states (first steps chosen on PET-MAD-S v1.6.0, corrected to them), in the DFT code (50 atoms): 23 s on one H100.", "rev-vdW-DF2 points that relax a cluster, with the search for lower states (first steps chosen on PET-MAD-S v1.6.0, corrected to them), in the DFT code (50 atoms): 23 s on one H100.", "r²SCAN+rVV10 scan of a sheet's lattice constant in the DFT code (3 atoms): 21 s on 8 vCPUs (AMD EPYC).", "r²SCAN+rVV10 relaxation of a clean slab (48 atoms): 205 s on 16 vCPUs (AMD EPYC).", "test of whether clusters break a slab's bonds, on the learned potential PET-MAD-S v1.6.0 (52 atoms): 52 s on 4 vCPUs (Intel Xeon).", "test of whether clusters break a slab's bonds, on the learned potential PET-OMat-S v1.0.0 (52 atoms): 39 s on 4 vCPUs (Intel Xeon).", "drawing of a cluster's random starts, 14 runs (49 to 54 atoms): 3 to 4 s each on 4 vCPUs (AMD EPYC, Intel Xeon).", "r²SCAN+rVV10 points that relax a cluster, with the search for lower states, in the DFT code, 2 runs (49 atoms): 36 to 41 s each on one H100.", "PBEsol scan of a sheet's lattice constant in the DFT code (3 atoms): 13 s on 8 vCPUs (AMD EPYC).", "PBEsol relaxation of a clean slab, 2 runs (48 atoms): 14 to 170 s each on 16 vCPUs (AMD EPYC, Intel Xeon).", "PBEsol points that relax a cluster, with the search for lower states, in the DFT code (49 atoms): 27 s on one H100.", "rev-vdW-DF2 scan of a sheet's lattice constant in the DFT code (3 atoms): 20 s on 8 vCPUs (AMD EPYC).", "rev-vdW-DF2 relaxation of a clean slab, 2 runs (48 atoms): 17 to 191 s each on 16 vCPUs (AMD EPYC, Intel Xeon).", "rev-vdW-DF2 points that relax a cluster, with the search for lower states, in the DFT code (49 atoms): 33 s on one H100.", "r²SCAN+rVV10 single point of a clean slab, with the search for lower states, in the DFT code (48 atoms): 186 s on 16 vCPUs (AMD EPYC).", "r²SCAN+rVV10 states of a free atom in the DFT code (1 atoms): 113 s on 8 vCPUs (AMD EPYC).", "r²SCAN+rVV10 single point of a clean slab, for its band edges, in the DFT code (48 atoms): 9 s on one H200.", "PBEsol single point of a clean slab, with the search for lower states, in the DFT code (48 atoms): 60 s on 16 vCPUs (AMD EPYC).", "PBEsol states of a free atom in the DFT code (1 atoms): 70 s on 8 vCPUs (AMD EPYC).", "rev-vdW-DF2 single point of a clean slab, with the search for lower states, in the DFT code (48 atoms): 66 s on 16 vCPUs (AMD EPYC).", "rev-vdW-DF2 states of a free atom in the DFT code (1 atoms): 54 s on 8 vCPUs (AMD EPYC).", "HSE06+D3(BJ) single point of a clean slab, with the search for lower states, in the DFT code (48 atoms): 43 s on one H200.", "HSE06+D3(BJ) states of a free atom in the DFT code (1 atoms): 107 s on 8 vCPUs (AMD EPYC).", "HSE06+D3(BJ) single point of a clean slab, for its band edges, in the DFT code (48 atoms): 16 s on one H200."]}